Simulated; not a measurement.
{"series": "Defects on a site of Si in silicon, at the charge 0", "what_changes": "the guest", "about": "These values are gathered from the members' own records, and the series may have further members that aren't given here. A pair of members is compared in the methods that have both. The methods disagree on it if two put it in opposite orders, each by more than any stated margin, and it's otherwise too close to tell if one is within that margin. Signs are counted likewise. A percentage is null where the mean size is within the margin. Agreement between methods doesn't show that they're right.", "quantities": [{"quantity": "the relaxation volume, in Å³", "methods_and_checks": ["Plane-wave PAW DFT, from supercells' stresses, with each method on its own lattice. Against measurements, and as a share of their mean size, HSE06 missed the volumes of 12 dopants in Si, Ge, GaAs and diamond by 20% on average, the pressure shifts of 16 levels in Si, Ge, GaAs and InP by 19%, and the traceless dipoles of 6 defects in Si and diamond by 26%, with every clear sign right. Most of those levels' shifts are largely the band's own. No other host was checked, and so no oxide or nitride."], "members": [{"member": "Ag on a site of Si", "note": "The search's lowest state in HSE06 had three unpaired electrons. A distorted one with a single unpaired electron was chosen by hand instead, as the likelier real state, so it needn't be HSE06's lowest.", "HSE06": 5.7, "DD-r²SCAN": 5.1, "r²SCAN": 4.9}, {"member": "Au on a site of Si", "note": "The search's lowest state in HSE06 had three unpaired electrons. A distorted one with a single unpaired electron was chosen by hand instead, as the likelier real state, so it needn't be HSE06's lowest.", "HSE06": 2.5, "DD-r²SCAN": 2.3, "r²SCAN": 2.4}, {"member": "Be on a site of Si", "HSE06": -5.9, "DD-r²SCAN": -5.8, "r²SCAN": -6.1}, {"member": "Bi on a site of Si", "HSE06": 13.3, "DD-r²SCAN": 13.6, "r²SCAN": 13.8}, {"member": "C on a site of Si", "HSE06": -25.7, "DD-r²SCAN": -25.2, "r²SCAN": -25.1}, {"member": "Cd on a site of Si", "HSE06": 10.6, "DD-r²SCAN": 10.2, "r²SCAN": 10.1}, {"member": "Cl on a site of Si", "HSE06": 12.2, "DD-r²SCAN": 12.5, "r²SCAN": 11.9}, {"member": "Co on a site of Si", "HSE06": -2.6, "DD-r²SCAN": -5.1, "HSEsol": -4.6}, {"member": "Cr on a site of Si", "HSE06": 5.0, "DD-r²SCAN": 4.3, "r²SCAN": 3.4}, {"member": "Cu on a site of Si", "note": "The search's lowest state in HSE06 had three unpaired electrons. A distorted one with a single unpaired electron was chosen by hand instead, as the likelier real state, so it needn't be HSE06's lowest.", "HSE06": -3.1, "DD-r²SCAN": -3.6, "r²SCAN": -3.8}, {"member": "Fe on a site of Si", "HSE06": 2.3, "DD-r²SCAN": 1.4, "r²SCAN": 0.7}, {"member": "Ge on a site of Si", "HSE06": 2.4, "DD-r²SCAN": 2.1, "r²SCAN": 2.2}, {"member": "Hf on a site of Si", "HSE06": 15.3, "DD-r²SCAN": 14.9, "r²SCAN": 14.7}, {"member": "In on a site of Si", "HSE06": 12.0, "DD-r²SCAN": 11.7, "r²SCAN": 11.8}, {"member": "Ir on a site of Si", "HSE06": -3.0, "DD-r²SCAN": -2.8, "r²SCAN": -2.8}, {"member": "Mg on a site of Si", "HSE06": 11.7, "DD-r²SCAN": 11.6, "r²SCAN": 11.6}, {"member": "Mn on a site of Si", "HSE06": 5.6, "DD-r²SCAN": 4.3, "r²SCAN": 2.9}, {"member": "Mo on a site of Si", "HSE06": 6.1, "DD-r²SCAN": 6.1, "r²SCAN": 5.9}, {"member": "N on a site of Si", "HSE06": -18.9, "DD-r²SCAN": -18.6, "r²SCAN": -18.7}, {"member": "Nb on a site of Si", "HSE06": 10.2, "DD-r²SCAN": 10.2, "r²SCAN": 10.0}, {"member": "Ni on a site of Si", "HSE06": -8.4, "DD-r²SCAN": -8.4, "r²SCAN": -8.1}, {"member": "O on a site of Si", "HSE06": -15.8, "DD-r²SCAN": -14.2, "r²SCAN": -13.3}, {"member": "Os on a site of Si", "HSE06": -1.8, "DD-r²SCAN": -1.7, "r²SCAN": -1.8}, {"member": "Pd on a site of Si", "HSE06": -2.2, "DD-r²SCAN": -2.0, "r²SCAN": -1.7}, {"member": "Pt on a site of Si", "HSE06": -2.1, "DD-r²SCAN": -2.0, "r²SCAN": -1.7}, {"member": "Re on a site of Si", "HSE06": 1.9, "DD-r²SCAN": 1.9, "r²SCAN": 1.7}, {"member": "Rh on a site of Si", "HSE06": -4.0, "DD-r²SCAN": -3.7, "r²SCAN": -3.6}, {"member": "Ru on a site of Si", "HSE06": -3.0, "DD-r²SCAN": -2.8, "r²SCAN": -2.8}, {"member": "S on a site of Si", "HSE06": -1.4, "DD-r²SCAN": -1.1, "r²SCAN": -1.1}, {"member": "Sc on a site of Si", "HSE06": 12.7, "DD-r²SCAN": 12.9, "r²SCAN": 12.9}, {"member": "Se on a site of Si", "HSE06": 4.0, "DD-r²SCAN": 4.2, "r²SCAN": 4.2}, {"member": "Sn on a site of Si", "HSE06": 11.6, "DD-r²SCAN": 11.6, "r²SCAN": 11.7}, {"member": "Ta on a site of Si", "HSE06": 10.4, "DD-r²SCAN": 10.2, "r²SCAN": 9.9}, {"member": "Tc on a site of Si", "HSE06": 1.1, "DD-r²SCAN": 1.2, "r²SCAN": 1.0}, {"member": "Te on a site of Si", "HSE06": 10.5, "DD-r²SCAN": 10.9, "r²SCAN": 10.9}, {"member": "Ti on a site of Si", "HSE06": 9.3, "DD-r²SCAN": 9.3, "r²SCAN": 9.3}, {"member": "Tl on a site of Si", "HSE06": 12.7, "DD-r²SCAN": 12.5, "r²SCAN": 12.5}, {"member": "W on a site of Si", "HSE06": 6.5, "DD-r²SCAN": 6.4, "r²SCAN": 6.2}, {"member": "Y on a site of Si", "HSE06": 11.4, "DD-r²SCAN": 12.0, "r²SCAN": 11.4, "HSEsol": 8.9}, {"member": "Zn on a site of Si", "HSE06": 3.6, "DD-r²SCAN": 2.5, "r²SCAN": 2.1}, {"member": "Zr on a site of Si", "HSE06": 6.2, "DD-r²SCAN": 6.8, "r²SCAN": 6.6}, {"member": "a vacancy of Si", "HSE06": -23.4, "DD-r²SCAN": -21.1, "r²SCAN": -20.3}, {"member": "vanadium on a site of Si", "HSE06": 6.0, "DD-r²SCAN": 5.7, "r²SCAN": 5.3}], "agreement": {"margin": 0.7, "all methods": {"on_each_member's_sign": {"agree": 42, "disagree": 0, "too_close_to_tell": 1}, "on_each_pair's_order": {"agree": 825, "disagree": 3, "too_close_to_tell": 75}}, "DD-r²SCAN against HSE06": {"on_each_member's_sign": {"agree": 43, "disagree": 0}, "on_each_pair's_order": {"agree": 832, "disagree": 1, "too_close_to_tell": 70}, "mean_difference": -0.0279, "mean_absolute_difference_as_percent_of_the_mean_size": 5.5, "mean_absolute_difference_in_changes_between_members_as_percent_of_their_mean_size": 6.7}, "r²SCAN against HSE06": {"on_each_member's_sign": {"agree": 41, "disagree": 0, "too_close_to_tell": 1}, "on_each_pair's_order": {"agree": 792, "disagree": 2, "too_close_to_tell": 67}, "mean_difference": -0.0714, "mean_absolute_difference_as_percent_of_the_mean_size": 7.0, "mean_absolute_difference_in_changes_between_members_as_percent_of_their_mean_size": 8.5}, "HSEsol against HSE06": {"on_each_member's_sign": {"agree": 2, "disagree": 0}, "on_each_pair's_order": {"agree": 1, "disagree": 0}, "mean_difference": -2.25, "mean_absolute_difference_as_percent_of_the_mean_size": 32.1, "mean_absolute_difference_in_changes_between_members_as_percent_of_their_mean_size": 3.6}}}]}